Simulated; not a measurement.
{"property": "nucleation of a metal on a surface: a small cluster, flat against heaped", "metal": "Fe", "atoms": 6, "substrate": "bare AlN(10-10)", "series": ["Fe clusters on bare AlN(10-10), by the number of atoms", "Clusters of 6 atoms on bare AlN(10-10), by the metal", "Clusters of 6 Fe atoms, by the substrate"], "slab": "The slab was cut from the bulk crystal, with 4 bilayers and a bare, relaxed back. The lowest 2 are held. Its cell has 96 atoms.", "method": "Plane-wave PAW DFT, with a dipole correction, a 2×2 k-mesh and 0.03 eV of Gaussian smearing, from which the energies are extrapolated to none. r²SCAN+rVV10 (cutoff 510 eV) chose the structures. PBEsol (510 eV) and rev-vdW-DF2 (510 eV) relaxed those again wherever they give a value, with no wider search. All are on r²SCAN+rVV10's lattice. HSE06+D3(BJ) (510 eV) gives single points on r²SCAN+rVV10's structures. In the DFT code each final energy had a search for lower electronic states with collinear spins, which doesn't try every magnetic order. There is no spin–orbit, zero-point or thermal term, and no vibrations were calculated. The free atom is in each method's lowest state, which needn't be the real atom's.", "search": "The learned potentials PET-MAD-S v1.6.0 and PET-OMat-S v1.0.0 (with D3) and a third one relaxed 490 random, grown and altered starts, and any that split or came within 4.3 Å of its periodic image was dropped. r²SCAN+rVV10 at 450 eV on a 1×1 k-mesh shifted off Γ began to relax 23 of their low structures, and went on with 8, of which 3 had the full settings. A potential also chose some of the relaxations' steps, but every structure here ends on DFT's own forces (at most 0.06 eV/Å, or 0.08 in the other relaxed methods). In PBEsol and rev-vdW-DF2 the lone adatom is a lower one, at another site or spin than the one that is printed, from a separate search for its diffusion in the same cell. The clusters had no such search, so that is left out of the agreement on the binding's sign.", "definitions": "A cluster is heaped if an atom sits on top of others, or stands over 1.2 Å above one and clearly further from the slab, so an upright one counts. Any other is called flat, and can be tilted, puckered or even three-dimensional. Either may be a saddle. One under which a bond of the slab has parted counts apart, as reacted. Reactions, alloying and defects weren't searched for. But for their difference, the energies are of the lower of flat and heaped, and a positive binding is a gain.", "known_errors": "This method missed our own marks against measurements. In r²SCAN+rVV10, dimers' binding on metals had a median error of 47% (0.09 eV; always guessing the measured median gives 34%), too strong in 6 of 14, with the right sign in 10 of 11 changes over 0.1 eV. Lone atoms' binding, nearly all on metals, had a median error of 26% (0.53 eV; always guessing the measured median gives 15%), too strong in 21 of 26, with the right sign in 48 of 62 changes over 0.1 eV. Whether the flat cluster of six is the lower gave the observed wetting in 50 of 59 pairs, and wrongly said 'wets' in 9 and 'does not wet' in 0, while guessing that metals alone are wetted gets 50. No nitride, silica or passivated face was among these. A search of twice the effort from another seed, on 25 random pairs of this sort, ended over 0.1 eV lower for 8 of 129 structures and as much higher for 1 (by at most 1.2 eV, or 11% of that one's binding against free atoms). It found 6 forms that the first hadn't, and missed 3. With a denser mesh (and a metal one layer thicker) or a wider sheet, the binding per atom of 12 clusters of four against free atoms moved by at most 0.09 eV (2%). Heaped less flat moved by at most 0.11 eV (10% of its mean size), but for one case whose new search missed the lowest heap, by 2.0 eV.", "doubts": ["Some of these results are doubtful; see the notes after them."], "note": "Its flat form's atoms differ in height by 0.9 Å, so that form isn't a level layer.", "energies_eV": {"heaped less flat, for the whole cluster (positive if flat is lower)": {"r²SCAN+rVV10": 0.22, "PBEsol": 0.18, "rev-vdW-DF2": 0.11, "HSE06+D3(BJ)": 0.15}, "binding per atom, against lone adatoms": {"r²SCAN+rVV10": 0.81, "PBEsol": 1.22, "rev-vdW-DF2": 1.16, "HSE06+D3(BJ)": 0.34}, "binding of the last atom, against a lone adatom": {"r²SCAN+rVV10": 0.76, "PBEsol": 1.3, "rev-vdW-DF2": 1.24}, "energy per atom over the bulk metal": {"r²SCAN+rVV10": 1.35, "PBEsol": 1.48, "rev-vdW-DF2": 1.33}, "binding per atom, against free atoms": {"r²SCAN+rVV10": 3.54, "PBEsol": 4.18, "rev-vdW-DF2": 3.7, "HSE06+D3(BJ)": 2.79}, "binding against two clusters, of 4 and 2 atoms": {"r²SCAN+rVV10": 1.36, "PBEsol": 1.59, "rev-vdW-DF2": 1.51, "HSE06+D3(BJ)": 0.99}, "binding against two clusters, of 3 and 3 atoms": {"r²SCAN+rVV10": 1.58, "PBEsol": 2.23, "rev-vdW-DF2": 1.96}}, "agreement_on_the_sign": {"heaped less flat, for the whole cluster (positive if flat is lower)": "all 4 methods agree", "binding per atom, against lone adatoms": "all 2 methods agree"}, "structures_in_r²SCAN+rVV10": {"surface_cell_ang": [[10.56, 0.0], [-4.69, 8.77]], "flat": {"shape": "three-dimensional", "raised_atoms": 0, "distances_between_neighbours_ang": [2.21, 2.28, 2.3, 2.34, 2.38, 2.47, 2.51, 2.51, 2.56], "each_atom's_nearest_in_the_slab_ang": ["Al 2.77, Al 3.07", "N 1.95", "Al 2.55", "N 2.00", "N 1.90", "N 1.91"], "heights_over_the_clean_slab's_highest_atom_but_H_ang": [2.57, 1.88, 2.58, 1.77, 1.81, 1.66], "largest_move_of_a_slab_atom_but_H_ang": 0.35, "bader_charge_e": 0.36, "atoms'_Hirshfeld_moments_muB": [3.1, 3.3, 3.0, 3.2, 3.3, 3.2], "moment_of_the_cell_muB": 19.0, "work_function_eV": 3.79, "binding_within_the_cluster_lifted_off_and_frozen_eV": 11.47, "binding_of_that_frozen_cluster_to_the_slab_eV": 9.75, "distance_to_its_periodic_image_ang": 5.7, "atoms_from_its_middle_ang": ["Fe -0.42 -0.22 0.53", "Fe -0.17 2.18 -0.16", "Fe 1.58 0.73 0.54", "Fe 1.66 -1.47 -0.27", "Fe -2.27 1.30 -0.24", "Fe -0.38 -2.52 -0.39"], "nearest_slab_atoms_ang": ["N -2.54 0.95 -2.09", "N -0.19 -3.45 -2.04", "N 0.17 2.43 -2.07", "N 2.52 -1.98 -2.00", "Al 1.08 0.77 -1.97", "Al -1.59 -0.68 -1.95", "Al 0.87 -2.15 -2.90", "Al -1.46 2.22 -2.91", "Al -1.88 -3.65 -2.83", "Al 0.71 -5.08 -2.00", "N 0.01 -0.47 -2.94", "Al -4.22 0.74 -2.83", "Al 3.36 -3.58 -2.16", "Al 3.63 -0.69 -2.81", "Al 1.30 3.68 -2.83"]}, "heaped": {"shape": "three-dimensional", "raised_atoms": 1, "distances_between_neighbours_ang": [2.29, 2.36, 2.36, 2.43, 2.43, 2.43, 2.44, 2.48, 2.49], "each_atom's_nearest_in_the_slab_ang": ["Al 2.69, Al 2.70", "N 1.99", "N 1.99", "N 1.91", "N 1.91", "N 4.14"], "heights_over_the_clean_slab's_highest_atom_but_H_ang": [2.34, 1.74, 1.74, 1.81, 1.81, 3.77], "largest_move_of_a_slab_atom_but_H_ang": 0.33, "bader_charge_e": 0.58, "atoms'_Hirshfeld_moments_muB": [3.0, 3.2, 3.2, 3.5, 3.5, 3.6], "moment_of_the_cell_muB": 20.0, "highest_filled_and_lowest_empty_level_on_the_mesh_from_the_vacuum_eV": [-4.02, -3.52], "binding_within_the_cluster_lifted_off_and_frozen_eV": 11.17, "binding_of_that_frozen_cluster_to_the_slab_eV": 9.83, "distance_to_its_periodic_image_ang": 5.8, "atoms_from_its_middle_ang": ["Fe -0.14 0.25 0.14", "Fe 1.89 -0.95 -0.46", "Fe -0.26 -2.10 -0.46", "Fe -0.13 2.68 -0.39", "Fe -2.16 1.60 -0.39", "Fe 0.79 -1.49 1.56"], "nearest_slab_atoms_ang": ["N -2.43 1.26 -2.25", "N 0.31 2.72 -2.24", "N -0.05 -3.15 -2.14", "N 2.65 -1.70 -2.14", "Al 1.13 1.01 -2.11", "Al -1.47 -0.38 -2.11", "Al 1.00 -1.86 -3.05", "Al -1.34 2.51 -3.08", "Al -1.74 -3.35 -2.97", "Al 3.75 -0.41 -2.97", "Al -4.10 1.03 -2.99", "Al 1.43 3.98 -2.99", "N 0.11 -0.20 -3.15", "Al 0.83 -4.76 -2.21", "Al 3.50 -3.33 -2.23"]}}, "states_in_HSE06+D3(BJ)": {"flat": {"moment_of_the_cell_muB": 19.0, "work_function_eV": 3.64}, "heaped": {"moment_of_the_cell_muB": 20.0, "highest_filled_and_lowest_empty_level_on_the_mesh_from_the_vacuum_eV": [-3.95, -2.98]}, "clean slab": {"band_edges_from_the_vacuum_on_a_2x2_mesh_through_Gamma_eV": [-6.3, -2.43]}, "D3's_part_of_heaped_less_flat_which_can_jump_with_coordination_eV": 0.3}, "lone_adatom": {"binding_against_the_free_atom_eV": {"r²SCAN+rVV10": 2.73, "PBEsol": 2.96, "rev-vdW-DF2": 2.54, "HSE06+D3(BJ)": 2.46}, "in_r²SCAN+rVV10": {"each_atom's_nearest_in_the_slab_ang": ["N 1.95"], "heights_over_the_clean_slab's_highest_atom_but_H_ang": [1.66], "largest_move_of_a_slab_atom_but_H_ang": 0.26, "bader_charge_e": 0.02, "atoms'_Hirshfeld_moments_muB": [3.8], "moment_of_the_cell_muB": 4.0, "highest_filled_and_lowest_empty_level_on_the_mesh_from_the_vacuum_eV": [-4.48, -2.86]}}, "free_atom's_unpaired_electrons": {"r²SCAN+rVV10": 4.0, "PBEsol": 4.0, "rev-vdW-DF2": 4.0, "HSE06+D3(BJ)": 4.0}, "bulk_metal_cohesive_energy_eV": {"r²SCAN+rVV10": 4.88, "PBEsol": 5.66, "rev-vdW-DF2": 5.03}, "clean_slab_in_r²SCAN+rVV10": {"band_edges_from_the_vacuum_on_a_2x2_mesh_through_Gamma_eV": [-5.83, -2.68]}, "other_runs": "Those of the lone adatom, the clean slab and the other references are in this pair's record of two atoms, and each smaller cluster's in its own.", "notes_on_the_results": {"doubts": ["With 6 Fe a learned potential gave a lower structure that came too near its periodic image, such as an endless chain, so a larger cell may hold a lower and longer shape.", "The program questioned the state or energy of the flat cluster in HSE06+D3(BJ) (dispersion_reference_change) and the heaped cluster in HSE06+D3(BJ) (dispersion_reference_change, lost_charge_order)."]}, "run_times": ["relaxations with a learned potential, and not DFT, 5 runs (102 atoms): 1 to 22 s each on one shared H100.", "search for a cluster's structures on the learned potential PET-MAD-S v1.6.0 (102 atoms): 415 s on 8 vCPUs (Intel Xeon).", "search for a cluster's structures on the learned potential PET-OMat-S v1.0.0 (102 atoms): 587 s on 8 vCPUs (AMD EPYC).", "r²SCAN+rVV10 points of a first look at a cluster, in the DFT code, 10 runs (102 atoms): 10 to 13 s each on one H100.", "r²SCAN+rVV10 points of a first look at a cluster (first steps chosen on PET-MAD-S v1.6.0, corrected to them), in the DFT code, 10 runs (102 atoms): 18 to 28 s each on one H100.", "r²SCAN+rVV10 points of a first look at a cluster (first steps chosen on PET-OMat-S v1.0.0, corrected to them), in the DFT code, 3 runs (102 atoms): 17 to 22 s each on one H100.", "r²SCAN+rVV10 points that relax a cluster (first steps chosen on PET-MAD-S v1.6.0, corrected to them), in the DFT code, 5 runs (102 atoms): 24 to 35 s each on one H100.", "r²SCAN+rVV10 points that relax a cluster (first steps chosen on PET-OMat-S v1.0.0, corrected to them), in the DFT code (102 atoms): 44 s on one H100.", "r²SCAN+rVV10 points that relax a cluster, in the DFT code, 2 runs (102 atoms): 10 to 12 s each on one H100.", "r²SCAN+rVV10 points that relax a cluster, with the search for lower states (first steps chosen on PET-OMat-S v1.0.0, corrected to them), in the DFT code (102 atoms): 103 s on one H100.", "r²SCAN+rVV10 points that relax a cluster, with the search for lower states, in the DFT code (102 atoms): 42 s on one H100.", "r²SCAN+rVV10 points that relax a cluster, with the search for lower states (first steps chosen on PET-MAD-S v1.6.0, corrected to them), in the DFT code (102 atoms): 59 s on one H100.", "PBEsol points that relax a cluster, with the search for lower states (first steps chosen on PET-OMat-S v1.0.0, corrected to them), in the DFT code (102 atoms): 52 s on one H100.", "rev-vdW-DF2 points that relax a cluster, with the search for lower states (first steps chosen on PET-OMat-S v1.0.0, corrected to them), in the DFT code (102 atoms): 43 s on one H100.", "HSE06+D3(BJ) single point of a cluster on its slab, with the search for lower states, in the DFT code, 2 runs (102 atoms): 146 to 160 s each on one H100.", "r²SCAN+rVV10 single points of a cluster lifted off its slab, with the search for lower states, in the DFT code, 2 runs (6 atoms): 26 to 40 s each on one H100.", "PBEsol points that relax a cluster, with the search for lower states, in the DFT code (102 atoms): 28 s on one H100.", "rev-vdW-DF2 points that relax a cluster, with the search for lower states, in the DFT code (102 atoms): 35 s on one H100."]}